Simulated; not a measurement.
{"material": "P4₂/mnm TiO₂(100) on Fm-3m PbSe(100)", "family": "junctions of semiconductors and insulators", "design": {"substrate": "PbSe", "film": "TiO2", "fit": 1}, "method": "One abrupt interface between two stoichiometric slabs in vacuum, at 0 K, with the film strained to the substrate. Indices are on the axes of each space group's standard setting. Each crystal was relaxed beforehand in r²SCAN+rVV10 in VASP. The learned potential PET-MAD ranked its faces and endings, and with D3 chose the arrangement, and but for magnetic metals and some other magnets set the film's thinning and inner displacements and each slab's far face, which DFT holds as they are. r²SCAN+rVV10 in our DFT code (PAW, 480 eV, dipole correction) relaxed up to 6 Å on each side of the interface, and the same atoms of each slab alone, for up to three pairs of endings. The values are those of the pair with the highest work of separation less the cost of its two cuts, which is the potential's less what the bare slabs gain in DFT. Band edges are those of the unstrained bulk crystals in HSE06, plus any spin–orbit shift, lined up by the atoms' potentials in each slab's middle, and followed to the interface along any field there. The spin–orbit shifts of PbSe are HSE06's own, on that build. They're how far the whole zone's edges move, against the mean potential, when the coupling is turned on.", "check_against_measurements": {"summary": "The valence offsets were compared with published measurements on 103 pairs, whatever face was measured, and the conduction offsets on 40, many of them derived from measured gaps. They were 0.91 and 0.93 eV off (root mean square). Half of the valence offsets were within 0.38 eV, but 19 missed by over 1 eV, and the worst by 3.9 eV. Sorted afterwards, those with a face that is said to be made neutral by a partly filled plane, or with a warning of a field, did no better than predicting no change, and those with a gap of over 6 eV were about 1.2 eV off. The work and the dipole are unchecked. About a fifth of the library was added after this comparison: most of its magnets, ordered alloys and semimetals, every crystal of over 24 atoms, and those with Pr, Nd or a noble gas.", "properties": {"valence offset": {"bar": "missed, with a mean error in a change of 0.92 eV, against a bar of 0.35 and 1.76 for predicting no change", "least_change_taken_as_resolved": "0.95 eV"}, "conduction offset": {"bar": "missed, with a mean error in a change of 0.70 eV, against a bar of 0.35 and 1.42 for predicting no change", "least_change_taken_as_resolved": "0.95 eV"}}}, "known_limit": "Our DFT code often warns that a k-mesh, which is shifted off Γ, lacks the crystal's symmetry. For 107 bulk crystals with that warning, the HSE06 gaps were within 0.1 eV of VASP's. Its effect on the slabs is untested.", "warnings": ["Nothing tests how far the two crystals would react in time, or whether this interface could be grown. Other faces, endings or oxygen contents can give very different values."], "caution": "Some of these results are doubtful; see the notes after them.", "substrate": {"formula": "PbSe", "space_group": "Fm-3m", "lattice_lengths_A": [6.145, 6.145, 6.145], "face": "(100)", "cells_in_the_ending": 1, "outer_planes_before_relaxing": "PbSe, PbSe at 3.1 Å", "on_the_relaxed_bare_face": "each element's outermost atom lies at a depth of 0.0 Å for Se and 0.1 Å for Pb", "hse06_gap_eV": 0.15, "r2scan_rvv10_gap_without_spin_orbit_coupling_eV": 0.57, "spin_orbit_coupling_included": true, "bare_ionisation_energy_eV": 4.52, "bare_electron_affinity_eV": 4.37}, "film": {"formula": "TiO2", "space_group": "P4_2/mnm", "lattice_lengths_A": [4.587, 4.587, 2.957], "face": "(100)", "cells_in_the_ending": 1, "outer_planes_before_relaxing": "O, Ti at 0.9 Å, O at 1.8 Å, O at 2.3 Å", "on_the_relaxed_bare_face": "each element's outermost atom lies at a depth of 0.0 Å for O and 0.9 Å for Ti", "note": "The lattice lengths are the unstrained crystal's, and the bare levels the strained film's.", "hse06_gap_eV": 3.37, "r2scan_rvv10_gap_without_spin_orbit_coupling_eV": 2.21, "spin_orbit_coupling_included": false, "bare_ionisation_energy_eV": 8.09, "bare_electron_affinity_eV": 4.71}, "fit": "4 cells of TiO₂(100) on 3 of PbSe(100), with [001] along [001], in 56.6 Å² and 144 atoms; the film is strained by +3.9% and +0.5% in the plane and −2.1% along its normal", "values": {"valence_offset_eV": -3.09, "conduction_offset_eV": 0.13, "work_of_separation_J_per_m2": 0.32, "shortest_distance_across_A": 2.93, "interface_dipole_eV": 0.47, "alignment": "between types I and II, as the two conduction edges are nearly level"}, "standard_errors": {"valence_offset_eV": 0.2, "conduction_offset_eV": 0.2, "interface_dipole_eV": 0.2}, "definitions": {"valence_offset_eV": "The film's valence edge less the substrate's.", "conduction_offset_eV": "The film's conduction edge less the substrate's.", "work_of_separation_J_per_m2": "The energy to part the interface into two relaxed slabs, with the film still strained.", "shortest_distance_across_A": "The shortest distance between an atom of the substrate and one of the film.", "interface_dipole_eV": "How far joining raises the film's levels against the substrate's, from where a common vacuum level puts them.", "standard_errors": "Rough allowances for tied endings, a field in a slab, charge in r²SCAN's bands or a semimetal's gap on the k-mesh. They aren't statistical, and leave out the method's own error."}, "search": ["the learned potential PET-MAD, with D3's dispersion, relaxed 32 placings, and has a work of separation of 0.57 J/m² for this one", "PbSe ends, before relaxing and in one cell of its face, in PbSe, PbSe at 3.1 Å", "TiO₂ ends, before relaxing and in one cell of its face, in O, Ti at 0.9 Å, O at 1.8 Å, O at 2.3 Å"], "other_endings": [], "bonding": "shortest distance across 2.93 Å (O–Pb, the film's atom first); contacts within 1.17 times their covalent radii and 0.7 Å of both atoms' shortest: none", "structure": {"cell_A": [[4.345, 4.345, 0.0], [-8.69, 4.345, 0.0], [0.0, 0.0, 56.0]], "symbols": "Pb Se Pb Se Pb Se Pb Se Pb Se Pb Se Pb Se Pb Se Pb Se Pb Se Pb Se Pb Se Pb Se Pb Se Pb Se Pb Se Pb Se Pb Se Pb Se Pb Se Pb Se Pb Se Pb Se Pb Se O Ti O O Ti O O Ti O O Ti O O Ti O O Ti O O Ti O O Ti O O Ti O O Ti O O Ti O O Ti O O Ti O O Ti O O Ti O O Ti O O Ti O O Ti O O Ti O O Ti O O Ti O O Ti O O Ti O O Ti O O Ti O O Ti O O Ti O O Ti O O Ti O O Ti O O Ti O O Ti O", "substrate_atoms": 48, "positions_from_the_learned_potential_A": [[-2.18, 6.52, 7.18], [-4.35, 4.34, 7.16], [-4.35, 4.34, 10.05], [-2.18, 6.51, 10.06], [-2.17, 6.52, 13.26], [-4.35, 4.35, 13.26], [-4.35, 4.35, 16.34], [-2.17, 6.52, 16.34], [-2.17, 6.52, 19.41], [-4.35, 4.35, 19.41], [-4.35, 4.35, 22.48], [-2.17, 6.52, 22.48], [-2.18, 6.53, 25.72], [-4.33, 4.34, 25.69], [-4.36, 4.22, 28.61], [-2.15, 6.53, 28.62], [2.17, 2.17, 7.18], [-4.35, 8.68, 7.16], [4.34, 4.34, 10.05], [2.17, 2.17, 10.06], [2.17, 2.17, 13.26], [0.0, 0.0, 13.26], [0.0, 0.0, 16.34], [2.17, 2.17, 16.34], [2.17, 2.17, 19.41], [0.0, 0.0, 19.41], [0.0, 0.0, 22.48], [2.17, 2.17, 22.48], [2.18, 2.2, 25.68], [-8.66, 4.34, 25.6], [-4.41, 8.49, 28.79], [2.18, 2.21, 28.48], [-2.18, 2.17, 7.18], [-0.0, 4.34, 7.16], [-0.0, 4.34, 10.05], [-2.18, 2.17, 10.06], [-2.17, 2.17, 13.26], [0.0, 4.35, 13.26], [0.0, 4.35, 16.34], [-2.17, 2.17, 16.34], [-2.17, 2.17, 19.41], [0.0, 4.35, 19.41], [0.0, 4.35, 22.48], [-2.17, 2.17, 22.48], [-2.12, 2.13, 25.67], [0.0, 4.37, 25.6], [-0.13, 4.25, 28.65], [-2.11, 2.17, 28.49], [1.41, 3.63, 48.84], [0.66, 2.21, 47.91], [-6.1, 6.79, 47.09], [-0.21, 3.07, 46.58], [0.13, 4.85, 45.69], [-6.91, 5.42, 44.79], [1.25, 3.79, 44.34], [0.64, 2.01, 43.44], [2.45, 2.58, 42.52], [-0.27, 3.12, 42.09], [0.09, 4.72, 41.19], [-6.94, 5.44, 40.27], [1.21, 3.81, 39.85], [0.64, 2.01, 38.95], [2.45, 2.58, 38.03], [-0.27, 3.12, 37.6], [0.09, 4.72, 36.7], [-6.9, 5.41, 35.75], [1.24, 3.78, 35.31], [0.69, 2.12, 34.46], [2.51, 2.51, 33.5], [-0.13, 2.97, 33.05], [0.15, 4.9, 32.27], [-6.7, 5.17, 31.25], [-4.02, 4.71, 48.84], [-4.78, 3.29, 47.91], [-2.84, 3.53, 47.09], [-5.64, 4.15, 46.58], [-5.3, 5.94, 45.69], [-3.65, 2.16, 44.79], [-4.18, 4.87, 44.34], [-4.79, 3.1, 43.44], [-2.98, 3.67, 42.52], [-5.7, 4.21, 42.09], [-5.35, 5.81, 41.19], [-3.68, 2.18, 40.27], [-4.22, 4.9, 39.85], [-4.79, 3.1, 38.95], [-2.98, 3.67, 38.03], [-5.7, 4.21, 37.6], [-5.35, 5.81, 36.7], [-3.64, 2.15, 35.75], [-4.19, 4.86, 35.32], [-4.75, 3.21, 34.48], [-2.9, 3.6, 33.51], [-5.53, 4.07, 33.04], [-5.31, 5.97, 32.22], [-3.53, 2.0, 31.29], [-0.76, 1.45, 48.84], [2.83, 4.38, 47.91], [-8.27, 4.62, 47.09], [1.97, 5.24, 46.58], [-2.04, 2.68, 45.69], [-4.74, 7.59, 44.79], [-0.92, 1.61, 44.34], [2.81, 4.19, 43.44], [0.28, 0.41, 42.52], [1.9, 5.29, 42.09], [-2.09, 2.55, 41.19], [-4.76, 7.61, 40.27], [-0.96, 1.64, 39.85], [2.81, 4.19, 38.95], [0.28, 0.41, 38.03], [1.9, 5.29, 37.6], [-2.09, 2.55, 36.7], [-4.73, 7.58, 35.74], [-0.94, 1.59, 35.32], [2.87, 4.3, 34.47], [-8.34, 4.68, 33.53], [2.07, 5.16, 32.99], [-2.05, 2.71, 32.2], [-4.52, 7.41, 31.22], [-1.85, 6.88, 48.84], [-2.6, 5.46, 47.91], [-0.66, 5.7, 47.09], [-3.46, 6.33, 46.58], [-7.48, 3.76, 45.69], [-1.48, 4.33, 44.79], [-2.01, 7.04, 44.34], [-2.62, 5.27, 43.44], [-0.81, 5.84, 42.52], [-3.53, 6.38, 42.09], [-3.17, 7.98, 41.19], [-1.51, 4.36, 40.27], [-2.05, 7.07, 39.85], [-2.62, 5.27, 38.95], [-0.81, 5.84, 38.03], [-3.53, 6.38, 37.6], [-3.17, 7.98, 36.7], [-1.47, 4.32, 35.75], [-2.03, 7.04, 35.31], [-2.57, 5.37, 34.46], [-0.76, 5.77, 33.54], [-3.39, 6.23, 33.02], [-7.45, 3.78, 32.26], [-1.2, 4.1, 31.2]], "relaxed_positions_A": [[-2.18, 6.52, 7.18], [-4.35, 4.34, 7.16], [-4.35, 4.34, 10.05], [-2.18, 6.51, 10.06], [-2.17, 6.52, 13.26], [-4.35, 4.35, 13.26], [-4.35, 4.35, 16.34], [-2.17, 6.52, 16.34], [-2.17, 6.52, 19.41], [-4.35, 4.35, 19.41], [-4.35, 4.35, 22.48], [-2.17, 6.52, 22.48], [-2.17, 6.53, 25.68], [-4.31, 4.36, 25.7], [-4.38, 4.26, 28.61], [-2.13, 6.57, 28.64], [2.17, 2.17, 7.18], [-4.35, 8.68, 7.16], [4.34, 4.34, 10.05], [2.17, 2.17, 10.06], [2.17, 2.17, 13.26], [0.0, 0.0, 13.26], [0.0, 0.0, 16.34], [2.17, 2.17, 16.34], [2.17, 2.17, 19.41], [0.0, 0.0, 19.41], [0.0, 0.0, 22.48], [2.17, 2.17, 22.48], [2.19, 2.19, 25.64], [-8.65, 4.36, 25.61], [-4.4, 8.59, 28.6], [2.21, 2.23, 28.48], [-2.18, 2.17, 7.18], [-0.0, 4.34, 7.16], [-0.0, 4.34, 10.05], [-2.18, 2.17, 10.06], [-2.17, 2.17, 13.26], [0.0, 4.35, 13.26], [0.0, 4.35, 16.34], [-2.17, 2.17, 16.34], [-2.17, 2.17, 19.41], [0.0, 4.35, 19.41], [0.0, 4.35, 22.48], [-2.17, 2.17, 22.48], [-2.13, 2.16, 25.63], [0.02, 4.37, 25.61], [-0.08, 4.3, 28.55], [-2.09, 2.2, 28.52], [1.42, 3.6, 48.84], [0.66, 2.18, 47.91], [-6.09, 6.76, 47.09], [-0.2, 3.04, 46.58], [0.13, 4.83, 45.68], [-6.91, 5.39, 44.79], [1.26, 3.76, 44.34], [0.65, 1.99, 43.43], [2.45, 2.56, 42.51], [-0.26, 3.1, 42.09], [0.09, 4.7, 41.19], [-6.93, 5.42, 40.26], [1.22, 3.79, 39.85], [0.65, 1.99, 38.94], [2.45, 2.56, 38.02], [-0.26, 3.1, 37.6], [0.09, 4.7, 36.7], [-6.91, 5.39, 35.78], [1.24, 3.77, 35.31], [0.69, 2.11, 34.44], [2.5, 2.49, 33.53], [-0.14, 2.95, 33.04], [0.12, 4.89, 32.26], [-6.73, 5.18, 31.28], [-4.02, 4.69, 48.84], [-4.77, 3.27, 47.91], [-2.83, 3.51, 47.09], [-5.63, 4.13, 46.58], [-5.3, 5.91, 45.68], [-3.65, 2.13, 44.79], [-4.18, 4.85, 44.34], [-4.78, 3.08, 43.43], [-2.98, 3.64, 42.51], [-5.69, 4.18, 42.09], [-5.34, 5.78, 41.19], [-3.67, 2.16, 40.26], [-4.21, 4.87, 39.85], [-4.78, 3.08, 38.94], [-2.98, 3.64, 38.02], [-5.69, 4.18, 37.6], [-5.34, 5.78, 36.7], [-3.65, 2.13, 35.78], [-4.19, 4.84, 35.33], [-4.75, 3.2, 34.46], [-2.91, 3.58, 33.54], [-5.55, 4.05, 33.05], [-5.32, 5.96, 32.22], [-3.57, 2.01, 31.33], [-0.76, 1.43, 48.84], [2.83, 4.35, 47.91], [-8.26, 4.59, 47.09], [1.97, 5.22, 46.58], [-2.04, 2.65, 45.68], [-4.73, 7.57, 44.79], [-0.92, 1.59, 44.34], [2.82, 4.16, 43.43], [0.28, 0.38, 42.51], [1.91, 5.27, 42.09], [-2.08, 2.52, 41.19], [-4.76, 7.59, 40.26], [-0.95, 1.61, 39.85], [2.82, 4.16, 38.94], [0.28, 0.38, 38.02], [1.91, 5.27, 37.6], [-2.08, 2.52, 36.7], [-4.74, 7.56, 35.77], [-0.94, 1.58, 35.32], [2.87, 4.28, 34.45], [-8.35, 4.65, 33.54], [2.05, 5.14, 33.0], [-2.07, 2.7, 32.2], [-4.56, 7.4, 31.27], [-1.84, 6.86, 48.84], [-2.6, 5.44, 47.91], [-0.66, 5.68, 47.09], [-3.46, 6.3, 46.58], [-7.47, 3.74, 45.68], [-1.47, 4.31, 44.79], [-2.0, 7.02, 44.34], [-2.61, 5.25, 43.43], [-0.8, 5.82, 42.51], [-3.52, 6.36, 42.09], [-3.17, 7.96, 41.19], [-1.5, 4.33, 40.26], [-2.04, 7.05, 39.85], [-2.61, 5.25, 38.94], [-0.8, 5.82, 38.02], [-3.52, 6.36, 37.6], [-3.17, 7.96, 36.7], [-1.48, 4.3, 35.78], [-2.03, 7.02, 35.33], [-2.57, 5.36, 34.45], [-0.76, 5.74, 33.58], [-3.4, 6.21, 33.03], [-7.47, 3.76, 32.24], [-1.28, 4.13, 31.27]], "largest_force_eV_per_A": 0.056}, "notes_on_the_results": {"warnings": ["Spin–orbit coupling may close or invert PbSe's gap, so its edges may be out by a few tenths of an eV.", "Alone, the slab of TiO₂ carries a field, by which its bare levels were moved 0.29 eV.", "In r²SCAN's narrower gaps the two crystals' bands overlap, so charge that passes between them may make the offsets too small.", "The comparison with measurements had no search of the whole zone, and took every spin–orbit shift from r²SCAN, so it doesn't test how the edges of PbSe are found here."]}, "run_times": ["structure search with the learned potential PET-MAD and D3 (144 atoms): 170 s on 16 vCPUs (Intel Xeon).", "r²SCAN+rVV10 potentials and edges of a bulk crystal in our DFT code, 2 runs (2 to 6 atoms): 4 s each on 16 vCPUs (AMD EPYC).", "HSE06 band edges of a bulk crystal in our DFT code, 2 runs (2 to 6 atoms): 6 s each on 16 vCPUs (AMD EPYC).", "r²SCAN+rVV10 relaxation of a slab in our DFT code, 3 runs (48 to 144 atoms): 55 to 325 s each on 16 vCPUs (AMD EPYC, Intel Xeon).", "r²SCAN+rVV10 single point of a slab in our DFT code, 3 runs (48 to 144 atoms): 16 to 137 s each on 16 vCPUs (AMD EPYC, Intel Xeon).", "HSE06 band edges of PbSe, at listed points and over the zone, in our DFT code (2 atoms): 9 s on 16 vCPUs (Intel Xeon).", "HSE06 band edges of PbSe over the zone, without and with spin–orbit coupling, each started from r²SCAN, in our DFT code (2 atoms): 41 s on 16 vCPUs (Intel Xeon).", "HSE06 band edges of TiO₂, at listed points and over the zone, in our DFT code (6 atoms): 10 s on 16 vCPUs (AMD EPYC)."]}